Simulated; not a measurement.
{"reaction": "Ir(NH2)3F3 + NH3 → Ir(NH2)4F2 + HF", "what": "Protolysis in the gas: the NH2 of NH3 takes the place of F on Ir, and that leaves with its H.", "about": "One reaction of two uncharged molecules in the gas. The first is a precursor for atomic layer or chemical vapour deposition, a fragment of one or the product of its earlier exchanges, and the other a co-reactant, etchant, by-product or radical that it may meet. Such reactions run where doses overlap, and are only analogues of those on a surface. The reaction was listed by rule, so the same pair may react faster in another way, and its molecules may never have been made. Each is taken as a monomer, though some, such as BH3 and many of Al's, dimerise. Formulas show which atoms are joined, and no multiple bonds.", "method": {"program": "PySCF 2.15.1, in Gaussian basis sets with density fitting. Elements beyond Kr have scalar-relativistic core potentials, and lighter ones no relativity.", "search": "The learned potential OrbMol-v2 searched each molecule's shapes, conformers and spins. It sought the path from random guesses with the bonds half made, and by drawing the free molecules together, and followed each saddle down on both sides. Isomers of one complex are taken to interconvert freely.", "structures": "The lowest few forms of each molecule and the lowest path's saddles were relaxed in ωB97X-D3(BJ), in def2-TZVP with def2-SVP on C and H. So were that path's intermediates, and the reactants' complex and the deepest one where the potential binds them by over 34 kJ/mol, in one whole spin. That functional also gave the harmonic vibrations (by finite differences), the dipoles, the Mayer bond orders and the Hirshfeld charges, whose free atoms are spherical, spin-restricted Hartree–Fock ones.", "energies": "Single points on those structures in def2-TZVPD, with no counterpoise correction. ωB97M-V is the main method, and each molecule has the spin that is lowest in it. Open shells are unrestricted, and so is a singlet saddle, pair's complex or molecule with a partly filled d shell, where ωB97X-D3(BJ) finds that lower. Those states were tested for stability only in that functional, from which the others start. The d⁰ molecules of Cr, Ru and Os were tested too, unless a doubt says otherwise, but are taken as open shells only where all four functionals prefer that by 8 kJ/mol or more, since exact exchange favours it. Other singlet molecules are restricted and untested. r²SCAN has no exact exchange, and usually puts barriers too low. Spin–orbit coupling is left out, but for the levels of free O, OH and halogen atoms, which are from separate first-order PBE0 runs in our DFT code.", "CCSD(T)": "On restricted Hartree–Fock orbitals with a frozen core, in def2-TZVPP, plus MP2's change on going to def2-QZVPP. It isn't extrapolated to a complete basis. Transition metals' outer s and p shells, and the d shells of Ga to Br and In to I, are correlated in these valence bases with no counterpoise correction, which overbinds their saddles and complexes (by up to 26 kJ/mol, or 39%, in a few tests in MP2).", "thermal_terms": "Ideal gases at 1 bar, of rigid rotors with unscaled harmonic vibrations, each in one conformer. The entropy of modes under about 100 cm⁻¹ is damped by Grimme's formula. All the methods share these terms.", "rates": "Transition-state theory from the free reactants over each saddle, with Eckart's tunnelling. That is in series with their meeting, as hard spheres 5 Å across, and with the products' parting, by detailed balance with such a meeting (or for a single product, with its falling apart at kT/h). They're forward rates, in the limit of high pressure, with any complex in a steady state. An error of 10 kJ/mol changes one eightfold at 300 °C. The shared entropies' error can be tenfold too, and isn't in the spread."}, "known_errors": ["Against measurements on small molecules, ωB97M-V missed three of our five marks. Its reaction enthalpies are off by 7 kJ/mol on average (8%) in 27 cases with no transition metal, which passed, and by 20 (24%) in 14 with one, which missed. Its 16 rates of abstraction are off threefold on average, which passed. Its 12 other rates are off twentyfold, and their changes between like cases by 106%, which missed. The worst are its only two of transition metals: Ti(NMe2)4 with NH3 is ten million times too slow, for no known reason, and Fe(CO)4 with H2, which changes spin, 20,000 times too fast. Its 20 activation energies are off by 7 kJ/mol (42%), which missed. In that order CCSD(T), which lacks that Ti case, is off by 6%, 16%, elevenfold, eightfold and 21%. Four more cases have no calculated rate. Nearly all the rates are of silanes and germanes, and none is of Mo, W, Ru, Rh or Ir, nor of an exchange between centres, a silylation, an addition to an oxo or a transfer of O.", "In 47 random cases with a rate, most of them small, a separate search from other random starts gave one over ten times higher in 1 (2%), by 300,000 times, and over ten times lower in 2.", "DFT refines only the potential's lowest saddle for a stage, unless that fails. "], "molecules": {"Ir(NH2)3F3": {"spin": "doublet", "other_spins_over_it_kJ_mol": {"quartet": {"ωB97M-V": 0.8, "PW6B95-D3(BJ)": 2.2, "PBE0-D3(BJ)": -5.2, "r²SCAN-D4": -4.2}}, "reacting_bonds": ["Ir–F 1.97 Å, order 0.63"], "charges_e": ["Ir +0.57"], "dipole_D": 4.41, "symmetry_number": 1}, "NH3": {"spin": "singlet", "reacting_bonds": ["H–N 1.01 Å, order 1.00"], "dipole_D": 1.7, "symmetry_number": 3}, "Ir(NH2)4F2": {"spin": "doublet", "reacting_bonds": ["Ir–N 1.88 Å, order 1.20"], "charges_e": ["Ir +0.57"], "dipole_D": 4.75, "symmetry_number": 2}, "HF": {"spin": "singlet", "reacting_bonds": ["H–F 0.93 Å, order 0.97"], "dipole_D": 1.9, "symmetry_number": 1}}, "reaction_enthalpy_at_298_K_kJ_mol": {"ωB97M-V": -25.9, "PW6B95-D3(BJ)": -26.3, "PBE0-D3(BJ)": -30.1, "r²SCAN-D4": -17.2, "CCSD(T)": -40.3, "range": "23.1 kJ/mol, 83% of their mean size", "signs": "agree"}, "of_which_zero_point_kJ_mol": -0.5, "reaction_entropy_at_298_K_J_mol_K": -25.2, "ωB97M-V_reaction_free_energy_at_1_bar_kJ_mol": {"100 °C": -16.5, "200 °C": -14.2, "300 °C": -12.0, "400 °C": -10.0}, "paths": [{"whole_spin": "doublet", "tries": 296, "path": "The lowest found. A lower one may exist.", "stages": [{"saddle_between": "the reactants' complex and the products' complex, by descents in DFT", "imaginary_mode_cm-1": "112i", "enthalpy_over_the_free_reactants_at_298_K_kJ_mol": {"ωB97M-V": 22.0, "PW6B95-D3(BJ)": 32.1, "PBE0-D3(BJ)": 33.9, "r²SCAN-D4": 43.3, "range": "21.3 kJ/mol, 65% of their mean size", "signs": "agree"}, "of_which_zero_point_kJ_mol": 14.3, "entropy_at_298_K_J_mol_K": -171.1, "parting": ["Ir–F 2.39 Å, order 0.26", "H–N 1.02 Å, order 0.93"], "forming": ["Ir–N 2.07 Å, order 0.67", "H–F 1.99 Å, order 0.06"], "charge_on_the_first_reactants_atoms_e": -0.3, "spin_on_them": 1.0, "structure_Å": "Ir 0.00 0.00 0.00; F 1.98 0.10 0.10; F -0.48 -1.04 -1.79; F -0.91 2.19 -0.26; N 0.10 0.70 1.75; H -0.53 1.47 1.93; H 1.05 0.89 2.06; N 0.42 1.16 -1.51; H -0.09 1.09 -2.38; H 1.29 1.69 -1.48; N 0.30 -1.80 0.47; H -0.06 -2.42 -0.25; H 1.29 -1.97 0.62; N -2.07 -0.11 -0.04; H -2.48 -0.56 0.77; H -2.26 -0.65 -0.89; H -2.38 0.85 -0.14"}], "lowest_complexes_found": [{"what": "the products' complex", "enthalpy_over_the_free_reactants_at_298_K_kJ_mol": {"ωB97M-V": -91.7, "PW6B95-D3(BJ)": -88.4, "PBE0-D3(BJ)": -98.1, "r²SCAN-D4": -89.2, "range": "9.7 kJ/mol, 11% of their mean size", "signs": "agree"}, "entropy_at_298_K_J_mol_K": -155.8, "parting": ["Ir–F 3.50 Å, order 0.00", "H–N 2.75 Å, order 0.00"], "forming": ["Ir–N 1.90 Å, order 1.13", "H–F 1.00 Å, order 0.77"], "other_bonds_between_the_two": ["F–H 1.37 Å, order 0.24", "N–N 3.70 Å, order 0.15"], "charge_on_the_first_reactants_atoms_e": -0.11, "spin_on_them": 1.01}, {"what": "the reactants' complex", "enthalpy_over_the_free_reactants_at_298_K_kJ_mol": {"ωB97M-V": -41.2, "PW6B95-D3(BJ)": -24.2, "PBE0-D3(BJ)": -27.1, "r²SCAN-D4": -9.1, "range": "32.1 kJ/mol, 126% of their mean size", "signs": "agree"}, "entropy_at_298_K_J_mol_K": -130.4, "parting": ["Ir–F 1.99 Å, order 0.60", "H–N 1.02 Å, order 0.98"], "forming": ["Ir–N 3.74 Å, order 0.00", "H–F 2.03 Å, order 0.04"], "charge_on_the_first_reactants_atoms_e": -0.06, "spin_on_them": 1.0}]}], "rates": {"°C": [100, 200, 300, 400], "log10_rate_constant_cm3_per_molecule_and_s": {"ωB97M-V": [-18.4, -17.6, -17.0, -16.5], "PW6B95-D3(BJ)": [-19.8, -18.7, -17.9, -17.3], "PBE0-D3(BJ)": [-20.1, -18.9, -18.0, -17.4], "r²SCAN-D4": [-21.4, -19.9, -18.9, -18.2], "range": [3.0, 2.3, 1.9, 1.7]}, "ωB97M-V_log10_chance_per_collision": [-9.2, -8.4, -7.8, -7.4], "ωB97M-V_limited_at_300_°C_by": "a saddle", "ωB97M-V_tunnelling_factor_at_the_highest_saddle": [1.0, 1.0, 1.0, 1.0]}, "doubts": ["An open 5d shell has strong spin–orbit coupling, which is left out, and can move these energies by tens of kJ/mol.", "Some of these results are doubtful; see the notes after them."], "notes_on_the_results": {"doubts": ["Ir(NH2)3F3 mixes spins (⟨S²⟩ is 0.96 in ωB97M-V, for 0.75), so one determinant describes it poorly, and nothing was projected out.", "CCSD(T) is unsure for Ir(NH2)3F3, whose T1 diagnostic is 0.046.", "Ir(NH2)3F3 is lower as a quartet in PBE0-D3(BJ) (5 kJ/mol) and r²SCAN-D4 (4 kJ/mol), but every method's values are for the doublet.", "On the potential the doublet saddle's descent towards the reactants stops in a strained form, about 62 kJ/mol over them. The way between the two wasn't sought, so the barrier may be higher.", "DFT didn't confirm the potential's lowest saddle for a stage of the doublet path, so the one given is from its next, which was up to 39 kJ/mol higher."]}, "run_times": ["search over shapes, conformers and spins, with the learned potential OrbMol-v2, 4 runs (2 to 15 atoms): 12 to 83 s each on 4 vCPUs (AMD EPYC).", "ωB97X-D3(BJ) relaxations and vibrations, and single points in four functionals, in PySCF, 2 runs (13 to 15 atoms): 3,147 to 9,425 s each on 8 vCPUs (AMD EPYC).", "ωB97X-D3(BJ) relaxations and vibrations, and single points in four functionals, in PySCF, 2 runs (2 to 4 atoms): 10 to 16 s each on 4 vCPUs (AMD EPYC).", "search for a reaction's path, with the learned potential OrbMol-v2, 2 runs (17 atoms): 994 to 1,046 s each on 16 vCPUs (AMD EPYC).", "ωB97X-D3(BJ) saddle search and vibrations, and single points in four functionals, in PySCF (17 atoms): 11,425 s on 16 vCPUs (AMD EPYC).", "ωB97X-D3(BJ) relaxation of a complex, its vibrations, and single points in four functionals, in PySCF, 2 runs (17 atoms): 2,428 to 3,191 s each on 16 vCPUs (AMD EPYC, Intel Xeon).", "CCSD(T) in PySCF, with no result as it passed its time limit: 24,004 s on 32 vCPUs (AMD EPYC).", "CCSD(T) in a triple-zeta basis, and MP2 in that and a quadruple-zeta one, in PySCF (13 atoms): 14,263 s on 60 vCPUs (AMD EPYC).", "CCSD(T) in a triple-zeta basis, and MP2 in that and a quadruple-zeta one, in PySCF, 2 runs (2 to 4 atoms): 4 to 8 s each on 4 vCPUs (AMD EPYC).", "CCSD(T) in a triple-zeta basis, and MP2 in that and a quadruple-zeta one, in PySCF (15 atoms): 15,439 s on 32 vCPUs (AMD EPYC)."]}